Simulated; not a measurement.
{"material": "Pnma Bi₂S₃(100) on P4mm BaTiO₃(110)", "family": "junctions of semiconductors and insulators", "design": {"substrate": "BaTiO3", "film": "Bi2S3", "fit": 1}, "method": "One abrupt interface between two stoichiometric slabs in vacuum, at 0 K, with the film strained to the substrate. Indices are on the axes of each space group's standard setting. Each crystal was relaxed beforehand in r²SCAN+rVV10 in VASP. The learned potential PET-MAD ranked its faces and endings, and with D3 chose the arrangement, and but for magnetic metals and some other magnets set the film's thinning and inner displacements and each slab's far face, which DFT holds as they are. r²SCAN+rVV10 in our DFT code (PAW, 480 eV, dipole correction) relaxed up to 6 Å on each side of the interface, and the same atoms of each slab alone, for up to three pairs of endings. The values are those of the pair with the highest work of separation less the cost of its two cuts, which is the potential's less what the bare slabs gain in DFT. Band edges are those of the unstrained bulk crystals in HSE06, plus any spin–orbit shift, lined up by the atoms' potentials in each slab's middle, and followed to the interface along any field there. The spin–orbit shifts of Bi₂S₃ are HSE06's own, on that build. They're how far the whole zone's edges move, against the mean potential, when the coupling is turned on. The spin–orbit shifts of BaTiO₃ are from r²SCAN in VASP.", "check_against_measurements": {"summary": "The valence offsets were compared with published measurements on 103 pairs, whatever face was measured, and the conduction offsets on 40, many of them derived from measured gaps. They were 0.91 and 0.93 eV off (root mean square). Half of the valence offsets were within 0.38 eV, but 19 missed by over 1 eV, and the worst by 3.9 eV. Sorted afterwards, those with a face that is said to be made neutral by a partly filled plane, or with a warning of a field, did no better than predicting no change, and those with a gap of over 6 eV were about 1.2 eV off. The work and the dipole are unchecked. About a fifth of the library was added after this comparison: most of its magnets, ordered alloys and semimetals, every crystal of over 24 atoms, and those with Pr, Nd or a noble gas.", "properties": {"valence offset": {"bar": "missed, with a mean error in a change of 0.92 eV, against a bar of 0.35 and 1.76 for predicting no change", "least_change_taken_as_resolved": "0.95 eV"}, "conduction offset": {"bar": "missed, with a mean error in a change of 0.70 eV, against a bar of 0.35 and 1.42 for predicting no change", "least_change_taken_as_resolved": "0.95 eV"}}}, "warnings": ["Nothing tests how far the two crystals would react in time, or whether this interface could be grown. Other faces, endings or oxygen contents can give very different values."], "caution": "Some of these results are doubtful; see the notes after them.", "substrate": {"formula": "BaTiO3", "space_group": "P4mm", "lattice_lengths_A": [3.976, 3.976, 4.038], "face": "(110)", "cells_in_the_ending": 1, "outer_planes_before_relaxing": "O, BaTiO at 1.4 Å, O₂ at 2.8 Å (the cut goes through a plane of O₂, and leaves it partly filled, with O)", "on_the_relaxed_bare_face": "each element's outermost atom lies at a depth of 0.0 Å for O, 1.0 Å for Ba and 1.2 Å for Ti", "hse06_gap_eV": 3.28, "r2scan_rvv10_gap_without_spin_orbit_coupling_eV": 2.21, "spin_orbit_coupling_included": true, "bare_ionisation_energy_eV": 6.91, "bare_electron_affinity_eV": 3.62}, "film": {"formula": "Bi2S3", "space_group": "Pnma", "lattice_lengths_A": [11.379, 3.986, 11.102], "face": "(100)", "cells_in_the_ending": 1, "outer_planes_before_relaxing": "S, Bi at 0.6 Å, S at 1.0 Å, S at 1.9 Å", "on_the_relaxed_bare_face": "each element's outermost atom lies at a depth of 0.0 Å for S and 0.7 Å for Bi", "note": "The lattice lengths are the unstrained crystal's, and the bare levels the strained film's.", "hse06_gap_eV": 1.47, "r2scan_rvv10_gap_without_spin_orbit_coupling_eV": 1.64, "spin_orbit_coupling_included": true, "bare_ionisation_energy_eV": 6.14, "bare_electron_affinity_eV": 4.67}, "fit": "1 cell of Bi₂S₃(100) on 2 of BaTiO₃(110), with [010] along [001], in 45.4 Å² and 110 atoms; the film is strained by +1.3% and +1.3% in the plane and −0.7% along its normal", "values": {"valence_offset_eV": 0.99, "conduction_offset_eV": -0.83, "work_of_separation_J_per_m2": 0.69, "shortest_distance_across_A": 2.79, "interface_dipole_eV": 0.22, "alignment": "straddling (type I), with the lower conduction edge in Bi₂S₃ and the higher valence edge in Bi₂S₃"}, "standard_errors": {}, "definitions": {"valence_offset_eV": "The film's valence edge less the substrate's.", "conduction_offset_eV": "The film's conduction edge less the substrate's.", "work_of_separation_J_per_m2": "The energy to part the interface into two relaxed slabs, with the film still strained.", "shortest_distance_across_A": "The shortest distance between an atom of the substrate and one of the film.", "interface_dipole_eV": "How far joining raises the film's levels against the substrate's, from where a common vacuum level puts them."}, "search": ["the learned potential PET-MAD, with D3's dispersion, relaxed 32 placings, and has a work of separation of 0.74 J/m² for this one", "BaTiO₃ ends, before relaxing and in one cell of its face, in O, BaTiO at 1.4 Å, O₂ at 2.8 Å (the cut goes through a plane of O₂, and leaves it partly filled, with O)", "Bi₂S₃ ends, before relaxing and in one cell of its face, in S, Bi at 0.6 Å, S at 1.0 Å, S at 1.9 Å"], "other_endings": [], "bonding": "shortest distance across 2.79 Å (Bi–O, the film's atom first); contacts within 1.17 times their covalent radii and 0.7 Å of both atoms' shortest: S–Ti 2.2 per nm² at 2.88 Å, S–Ba 6.6 per nm² at 3.32–3.39 Å", "structure": {"cell_A": [[4.038, 0.0, 0.0], [0.0, 11.246, 0.0], [0.0, 0.0, 56.0]], "symbols": "O Ba Ti O O O Ba Ti O O O Ba Ti O O O Ba Ti O O O Ba Ti O O O Ba Ti O O O Ba Ti O O O Ba Ti O O O Ba Ti O O O Ba Ti O O O Ba Ti O O O Ba Ti O O O Ba Ti O O O Ba Ti O O S Bi S S Bi Bi S S Bi S S Bi S S Bi Bi S S Bi S S Bi S S Bi Bi S S Bi S S Bi S S Bi Bi S S Bi S", "substrate_atoms": 70, "positions_from_the_learned_potential_A": [[1.97, 1.4, 6.83], [4.04, 11.24, 7.85], [2.06, 2.59, 8.09], [3.96, 2.93, 8.01], [1.96, 4.35, 9.33], [1.98, 1.46, 9.5], [0.02, 2.79, 10.85], [2.1, 11.16, 10.8], [3.95, 11.24, 10.8], [1.97, 1.41, 12.23], [1.97, 4.22, 12.23], [0.01, 0.0, 13.64], [2.09, 2.81, 13.64], [3.95, 2.81, 13.64], [1.97, 4.22, 15.04], [1.97, 1.41, 15.04], [0.01, 2.81, 16.45], [2.09, 0.0, 16.45], [3.95, 0.0, 16.45], [1.97, 1.41, 17.85], [1.97, 4.22, 17.85], [0.01, 0.0, 19.26], [2.09, 2.81, 19.26], [3.95, 2.81, 19.26], [1.98, 4.26, 20.69], [1.97, 1.46, 20.62], [0.01, 2.79, 22.02], [2.11, 11.17, 22.14], [3.94, 0.01, 22.09], [1.97, 1.47, 23.37], [1.96, 4.41, 23.53], [4.03, 0.07, 25.25], [2.04, 2.66, 24.73], [3.98, 2.98, 24.8], [1.98, 1.59, 26.07], [1.97, 7.02, 6.83], [4.04, 5.62, 7.85], [2.06, 8.22, 8.09], [3.96, 8.55, 8.01], [1.96, 9.98, 9.33], [1.98, 7.08, 9.5], [0.02, 8.41, 10.85], [2.1, 5.54, 10.8], [3.95, 5.61, 10.8], [1.97, 7.03, 12.23], [1.97, 9.84, 12.23], [0.01, 5.62, 13.64], [2.09, 8.43, 13.64], [3.95, 8.43, 13.64], [1.97, 9.84, 15.04], [1.97, 7.03, 15.04], [0.01, 8.43, 16.45], [2.09, 5.62, 16.45], [3.95, 5.62, 16.45], [1.97, 7.03, 17.85], [1.97, 9.84, 17.85], [0.01, 5.62, 19.26], [2.09, 8.43, 19.26], [3.95, 8.43, 19.26], [1.97, 9.85, 20.7], [1.97, 7.07, 20.65], [0.02, 8.46, 22.08], [2.1, 5.59, 22.06], [3.95, 5.67, 22.09], [1.99, 7.14, 23.43], [1.96, 9.97, 23.59], [4.03, 5.6, 24.89], [2.07, 8.27, 24.87], [3.96, 8.51, 24.96], [1.96, 6.95, 26.09], [0.01, 4.06, 49.17], [2.03, 2.44, 48.45], [2.03, 7.0, 48.22], [0.01, 0.47, 47.28], [0.01, 5.81, 47.02], [2.03, 9.59, 46.5], [2.03, 3.38, 46.1], [0.01, 8.24, 45.34], [0.01, 1.61, 44.93], [2.03, 11.07, 44.29], [0.0, 5.43, 43.47], [2.02, 7.2, 42.86], [2.02, 2.6, 42.42], [0.0, 9.0, 41.63], [0.0, 3.9, 41.24], [2.02, 11.22, 40.88], [2.02, 6.12, 40.49], [0.0, 1.27, 39.69], [0.01, 7.91, 39.26], [2.02, 9.68, 38.65], [0.01, 4.06, 37.82], [2.03, 2.28, 37.21], [2.03, 6.89, 36.77], [0.01, 0.48, 35.97], [0.0, 5.59, 35.58], [2.02, 9.52, 35.23], [2.03, 3.36, 34.84], [0.01, 8.21, 34.04], [0.0, 1.57, 33.61], [2.02, 11.05, 33.0], [4.01, 5.47, 32.15], [1.97, 7.32, 31.5], [1.99, 2.64, 31.13], [4.01, 8.97, 30.3], [4.02, 4.03, 29.97], [1.98, 0.27, 29.64], [1.98, 6.11, 29.16], [4.0, 1.33, 28.35], [0.01, 7.96, 27.88], [1.99, 9.72, 27.34]], "relaxed_positions_A": [[1.97, 1.4, 6.83], [4.04, 11.24, 7.85], [2.06, 2.59, 8.09], [3.96, 2.93, 8.01], [1.96, 4.35, 9.33], [1.98, 1.46, 9.5], [0.02, 2.79, 10.85], [2.1, 11.16, 10.8], [3.95, 11.24, 10.8], [1.97, 1.41, 12.23], [1.97, 4.22, 12.23], [0.01, 0.0, 13.64], [2.09, 2.81, 13.64], [3.95, 2.81, 13.64], [1.97, 4.22, 15.04], [1.97, 1.41, 15.04], [0.01, 2.81, 16.45], [2.09, 0.0, 16.45], [3.95, 0.0, 16.45], [1.97, 1.41, 17.85], [1.97, 4.22, 17.85], [0.01, 0.0, 19.26], [2.09, 2.81, 19.26], [3.95, 2.81, 19.26], [1.98, 4.26, 20.69], [1.97, 1.46, 20.63], [0.01, 2.8, 22.02], [2.11, 11.18, 22.13], [3.94, 0.01, 22.1], [1.97, 1.48, 23.37], [1.96, 4.42, 23.53], [4.03, 0.08, 25.24], [2.04, 2.68, 24.73], [3.98, 2.98, 24.78], [1.98, 1.59, 26.07], [1.97, 7.02, 6.83], [4.04, 5.62, 7.85], [2.06, 8.22, 8.09], [3.96, 8.55, 8.01], [1.96, 9.98, 9.33], [1.98, 7.08, 9.5], [0.02, 8.41, 10.85], [2.1, 5.54, 10.8], [3.95, 5.61, 10.8], [1.97, 7.03, 12.23], [1.97, 9.84, 12.23], [0.01, 5.62, 13.64], [2.09, 8.43, 13.64], [3.95, 8.43, 13.64], [1.97, 9.84, 15.04], [1.97, 7.03, 15.04], [0.01, 8.43, 16.45], [2.09, 5.62, 16.45], [3.95, 5.62, 16.45], [1.97, 7.03, 17.85], [1.97, 9.84, 17.85], [0.01, 5.62, 19.26], [2.09, 8.43, 19.26], [3.95, 8.43, 19.26], [1.97, 9.85, 20.7], [1.97, 7.07, 20.65], [0.01, 8.47, 22.07], [2.09, 5.6, 22.05], [3.95, 5.68, 22.08], [1.99, 7.15, 23.42], [1.96, 9.98, 23.59], [4.03, 5.62, 24.89], [2.07, 8.29, 24.86], [3.96, 8.51, 24.96], [1.96, 6.97, 26.09], [0.01, 4.04, 49.19], [2.03, 2.41, 48.47], [2.02, 6.98, 48.24], [0.0, 0.45, 47.29], [0.0, 5.79, 47.03], [2.02, 9.56, 46.52], [2.02, 3.36, 46.12], [0.0, 8.22, 45.36], [0.0, 1.59, 44.95], [2.02, 11.04, 44.31], [-0.0, 5.4, 43.48], [2.01, 7.18, 42.87], [2.01, 2.57, 42.44], [-0.0, 8.97, 41.64], [-0.0, 3.87, 41.25], [2.02, 11.19, 40.89], [2.02, 6.1, 40.51], [-0.0, 1.25, 39.71], [-0.0, 7.89, 39.28], [2.02, 9.66, 38.66], [-0.0, 4.03, 37.83], [2.02, 2.26, 37.22], [2.02, 6.86, 36.79], [-0.0, 0.46, 35.99], [-0.0, 5.57, 35.6], [2.02, 9.49, 35.24], [2.02, 3.34, 34.85], [-0.0, 8.19, 34.06], [-0.0, 1.55, 33.62], [2.02, 11.02, 33.01], [4.0, 5.47, 32.2], [1.97, 7.32, 31.5], [1.98, 2.61, 31.18], [4.01, 8.95, 30.29], [4.02, 4.02, 30.05], [1.98, 0.24, 29.62], [1.98, 6.09, 29.18], [4.0, 1.35, 28.38], [0.03, 7.95, 27.86], [1.99, 9.72, 27.35]], "largest_force_eV_per_A": 0.037}, "notes_on_the_results": {"warnings": ["BaTiO₃'s bare levels, and so the dipole, are those of its partly filled plane, and may be far from a real surface's. So may the line-up, where the crystals hardly bond.", "The comparison with measurements had no search of the whole zone, and took every spin–orbit shift from r²SCAN, so it doesn't test how the edges of Bi₂S₃ are found here."]}, "run_times": ["structure search with the learned potential PET-MAD and D3 (110 atoms): 263 s on 16 vCPUs (Intel Xeon).", "r²SCAN+rVV10 potentials and edges of a bulk crystal in our DFT code, 2 runs (5 to 20 atoms): 7 to 10 s each on 16 vCPUs (Intel Xeon).", "HSE06 band edges of a bulk crystal in our DFT code (5 atoms): 14 s on 16 vCPUs (Intel Xeon).", "HSE06 band edges of a bulk crystal in our DFT code (20 atoms): 10 s on 60 vCPUs (AMD EPYC).", "r²SCAN+rVV10 relaxation of a slab in our DFT code, 3 runs (40 to 110 atoms): 46 to 590 s each on 16 vCPUs (AMD EPYC).", "r²SCAN+rVV10 single point of a slab in our DFT code, 3 runs (40 to 110 atoms): 15 to 186 s each on 16 vCPUs (AMD EPYC).", "HSE06 band edges of BaTiO₃, at listed points and over the zone, in our DFT code (5 atoms): 11 s on 16 vCPUs (AMD EPYC).", "HSE06 band edges of Bi₂S₃, at listed points and over the zone, in our DFT code (20 atoms): 26 s on 16 vCPUs (AMD EPYC).", "HSE06 band edges of Bi₂S₃ over the zone, without and with spin–orbit coupling, each started from r²SCAN, in our DFT code (20 atoms): 191 s on 16 vCPUs (Intel Xeon)."]}